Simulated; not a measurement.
{"material": "Fm-3m Rh(111) on P6₃/mmc InSe(0001)", "family": "metals on semiconductors and insulators", "design": {"substrate": "InSe", "film": "Rh", "fit": 1}, "method": "One abrupt interface between two stoichiometric slabs in vacuum, at 0 K, with the film strained to the substrate. Indices are on the axes of each space group's standard setting. Each crystal was relaxed beforehand in r²SCAN+rVV10 in VASP. The learned potential PET-MAD ranked its faces and endings, and with D3 chose the arrangement, and but for magnetic metals and some other magnets set the film's thinning and inner displacements and each slab's far face, which DFT holds as they are. r²SCAN+rVV10 in our DFT code (PAW, 480 eV, dipole correction) relaxed up to 6 Å on each side of the interface, and the same atoms of each slab alone, for up to three pairs of endings. The values are those of the pair with the highest work of separation less the cost of its two cuts, which is the potential's less what the bare slabs gain in DFT. Band edges are those of the unstrained bulk crystals in HSE06, plus any spin–orbit shift from r²SCAN in VASP, lined up by the atoms' potentials in each slab's middle, and followed to the interface along any field there.", "check_against_measurements": {"summary": "The barriers were compared with published measurements on 249 pairs, whatever face was measured and with a pair's two barriers related by its measured gap, and were 0.45 eV off for electrons and 0.53 for holes (root mean square), with the largest misses on wide gaps. Their differences between two substrates under one metal beat predicting none, though for electrons only narrowly without the gaps of over 5 eV, but those between two metals on one substrate didn't: they were 0.44 eV off against 0.38, though 70% of those measured at 0.2 eV or more had the right sign. The works were compared with those of 62 pairs, mostly from liquid drops on ceramics or glass and then raised by 28% (the median by which the solid metals' calculated surface energies exceed their liquids' measured surface tensions), and were 0.76 J/m² too high on average, most of all on nitrides, SiC and diamond, and their differences were worse than predicting none (1.04 against 0.54 J/m²). The dipole is unchecked. Where two metals' barriers were calculated to differ by 0.65 eV or more, the measured difference was typically a third of that, so a ranking of metals is the calculation's, and may not hold in real contacts. The 25 electron barriers that were calculated at 0.6 eV or less, with 1.5 eV or more for holes, were 0.5 eV too low on average. About a fifth of the library was added after this comparison: most of its magnets, ordered alloys and semimetals, every crystal of over 24 atoms, and those with Pr, Nd or a noble gas. Eleven electron barriers with those metals, seven of them Cr's, were then 0.77 eV off, or 0.43 without Cr on BN, which was 2.2 eV too low. Three more were stopped unfinished.", "properties": {"electron barrier": {"bar": "missed, with an error in a change of substrate of 0.63 eV, against a bar of 0.40 and 1.31 for predicting no change", "least_change_taken_as_resolved": "0.65 eV"}, "hole barrier": {"bar": "missed, with an error in a change of substrate of 0.80 eV, against a bar of 0.40 and 1.71 for predicting no change", "least_change_taken_as_resolved": "0.8 eV"}}, "failed": {"a barrier's change between two metals on one substrate": "an error of 0.44 eV, against a bar of 0.40 and 0.38 for predicting no change", "work of separation": "an error in a change of 1.04 J/m², against a bar of 0.45 and 0.54 for predicting no change"}}, "known_limit": "Against measurements of liquid metals on crystals with a gap, this method's works of separation did worse than predicting no change. They are those of ideal, clean faces, and can be many times the measured ones, above all on diamond, SiC and nitrides.", "warnings": ["Nothing tests how far the two crystals would react in time, or whether this interface could be grown. Other faces, endings or oxygen contents can give very different values."], "caution": "Some of these results are doubtful; see the notes after them.", "substrate": {"formula": "InSe", "space_group": "P6_3/mmc", "lattice_lengths_A": [4.026, 4.026, 16.911], "face": "(0001)", "cells_in_the_ending": 1, "outer_planes_before_relaxing": "Se, In at 1.3 Å", "on_the_relaxed_bare_face": "each element's outermost atom lies at a depth of 0.0 Å for Se and 1.3 Å for In", "hse06_gap_eV": 1.12, "r2scan_rvv10_gap_without_spin_orbit_coupling_eV": 0.81, "spin_orbit_coupling_included": true, "bare_ionisation_energy_eV": 5.69, "bare_electron_affinity_eV": 4.57}, "film": {"formula": "Rh", "space_group": "Fm-3m", "lattice_lengths_A": [3.795, 3.795, 3.795], "face": "(111)", "cells_in_the_ending": 1, "outer_planes_before_relaxing": "Rh, Rh at 2.2 Å", "note": "The lattice lengths are the unstrained crystal's, and the bare levels the strained film's.", "bare_work_function_eV": 5.22}, "fit": "9 cells of Rh(111) on 4 of InSe(0001), with [01-1] along [11-20], in 56.1 Å² and 102 atoms; the film is strained by +0.0% and +0.0% in the plane and +0.2% along its normal", "values": {"electron_barrier_eV": 0.07, "hole_barrier_eV": 1.05, "work_of_separation_J_per_m2": 1.15, "shortest_distance_across_A": 2.42, "interface_dipole_eV": 0.58}, "standard_errors": {"electron_barrier_eV": 0.2, "hole_barrier_eV": 0.2, "interface_dipole_eV": 0.2}, "definitions": {"electron_barrier_eV": "The substrate's conduction edge less the Fermi level.", "hole_barrier_eV": "The Fermi level less the substrate's valence edge.", "work_of_separation_J_per_m2": "The energy to part the interface into two relaxed slabs, with the film still strained.", "shortest_distance_across_A": "The shortest distance between an atom of the substrate and one of the film.", "interface_dipole_eV": "How far joining raises the film's levels against the substrate's, from where a common vacuum level puts them.", "standard_errors": "Rough allowances for tied endings, a field in a slab, charge in r²SCAN's bands or a semimetal's gap on the k-mesh. They aren't statistical, and leave out the method's own error."}, "search": ["the learned potential PET-MAD, with D3's dispersion, relaxed 32 placings, and has a work of separation of 1.29 J/m² for this one", "InSe ends, before relaxing and in one cell of its face, in Se, In at 1.3 Å"], "other_endings": [], "bonding": "shortest distance across 2.42 Å (Rh–Se, the film's atom first); contacts within 1.17 times their covalent radii and 0.7 Å of both atoms' shortest: Rh–Se 12.5 per nm² at 2.42–2.58 Å", "structure": {"cell_A": [[8.051, 0.0, 0.0], [-4.026, 6.973, 0.0], [0.0, 0.0, 50.4]], "symbols": "Se In In Se Se In In Se Se In In Se Se In In Se Se In In Se Se In In Se Se In In Se Se In In Se Se In In Se Se In In Se Se In In Se Se In In Se Rh Rh Rh Rh Rh Rh Rh Rh Rh Rh Rh Rh Rh Rh Rh Rh Rh Rh Rh Rh Rh Rh Rh Rh Rh Rh Rh Rh Rh Rh Rh Rh Rh Rh Rh Rh Rh Rh Rh Rh Rh Rh Rh Rh Rh Rh Rh Rh Rh Rh Rh Rh Rh Rh", "substrate_atoms": 48, "positions_from_the_learned_potential_A": [[0.01, 2.33, 7.5], [2.02, 1.17, 8.77], [2.01, 1.16, 11.57], [0.0, 2.32, 12.83], [2.01, 1.16, 15.96], [0.0, 2.32, 17.23], [0.0, 2.32, 20.02], [2.01, 1.16, 21.29], [0.0, 2.32, 24.42], [2.01, 1.17, 25.67], [2.07, 1.22, 28.47], [0.03, 2.28, 29.91], [-2.01, 5.82, 7.5], [0.01, 4.66, 8.77], [0.0, 4.65, 11.57], [-2.01, 5.81, 12.83], [0.0, 4.65, 15.96], [-2.01, 5.81, 17.23], [-2.01, 5.81, 20.02], [0.0, 4.65, 21.29], [-2.01, 5.81, 24.42], [0.0, 4.64, 25.67], [0.15, 4.57, 28.47], [-1.94, 5.78, 29.62], [4.03, 2.33, 7.5], [6.04, 1.17, 8.77], [6.04, 1.16, 11.57], [4.03, 2.32, 12.83], [6.04, 1.16, 15.96], [4.03, 2.32, 17.23], [4.03, 2.32, 20.02], [6.04, 1.16, 21.29], [4.03, 2.32, 24.42], [6.04, 1.16, 25.67], [6.1, 1.13, 28.48], [4.11, 2.28, 29.9], [2.02, 5.82, 7.5], [4.03, 4.66, 8.77], [4.03, 4.65, 11.57], [2.01, 5.81, 12.83], [4.03, 4.65, 15.96], [2.01, 5.81, 17.23], [2.01, 5.81, 20.02], [4.03, 4.65, 21.29], [2.01, 5.81, 24.42], [4.01, 4.65, 25.67], [4.02, 4.58, 28.48], [2.08, 5.81, 29.9], [7.45, 0.37, 42.9], [-0.61, 1.92, 40.76], [6.1, 1.15, 38.6], [7.44, 0.37, 36.39], [-0.61, 1.92, 34.24], [6.1, 1.15, 32.12], [0.74, 2.7, 42.9], [0.74, 4.24, 40.76], [-0.61, 3.47, 38.6], [0.73, 2.7, 36.4], [0.72, 4.25, 34.24], [-0.61, 3.47, 32.06], [2.08, 5.02, 42.9], [2.08, 6.57, 40.76], [0.73, 5.8, 38.6], [2.08, 5.02, 36.4], [2.07, 6.57, 34.24], [0.73, 5.8, 32.06], [2.08, 0.37, 42.9], [2.08, 1.92, 40.76], [0.73, 1.15, 38.6], [2.08, 0.37, 36.4], [2.07, 1.91, 34.24], [0.73, 1.15, 32.06], [3.42, 2.7, 42.9], [3.42, 4.24, 40.76], [2.08, 3.47, 38.6], [3.42, 2.7, 36.4], [3.42, 4.25, 34.24], [2.07, 3.47, 32.12], [4.76, 5.02, 42.9], [-3.29, 6.57, 40.76], [3.42, 5.8, 38.6], [4.76, 5.02, 36.4], [-3.29, 6.56, 34.19], [3.41, 5.79, 32.06], [4.76, 0.37, 42.9], [4.76, 1.92, 40.76], [3.42, 1.15, 38.6], [4.76, 0.37, 36.39], [4.76, 1.92, 34.24], [3.42, 1.15, 32.06], [6.1, 2.7, 42.9], [-1.95, 4.24, 40.76], [4.76, 3.47, 38.6], [6.1, 2.7, 36.39], [-1.95, 4.25, 34.19], [4.76, 3.47, 32.06], [-0.61, 5.02, 42.9], [-0.61, 6.57, 40.76], [-1.95, 5.8, 38.6], [-0.61, 5.02, 36.4], [-0.61, 6.56, 34.19], [-1.95, 5.79, 32.02]], "relaxed_positions_A": [[0.01, 2.33, 7.5], [2.02, 1.17, 8.77], [2.01, 1.16, 11.57], [0.0, 2.32, 12.83], [2.01, 1.16, 15.96], [0.0, 2.32, 17.23], [0.0, 2.32, 20.02], [2.01, 1.16, 21.29], [0.0, 2.32, 24.42], [2.01, 1.17, 25.67], [2.08, 1.19, 28.47], [0.05, 2.27, 29.93], [-2.01, 5.82, 7.5], [0.01, 4.66, 8.77], [0.0, 4.65, 11.57], [-2.01, 5.81, 12.83], [0.0, 4.65, 15.96], [-2.01, 5.81, 17.23], [-2.01, 5.81, 20.02], [0.0, 4.65, 21.29], [-2.01, 5.81, 24.42], [-0.0, 4.65, 25.68], [0.17, 4.56, 28.47], [-1.91, 5.76, 29.65], [4.03, 2.33, 7.5], [6.04, 1.17, 8.77], [6.04, 1.16, 11.57], [4.03, 2.32, 12.83], [6.04, 1.16, 15.96], [4.03, 2.32, 17.23], [4.03, 2.32, 20.02], [6.04, 1.16, 21.29], [4.03, 2.32, 24.42], [6.03, 1.16, 25.69], [6.1, 1.13, 28.5], [4.11, 2.29, 29.91], [2.02, 5.82, 7.5], [4.03, 4.66, 8.77], [4.03, 4.65, 11.57], [2.01, 5.81, 12.83], [4.03, 4.65, 15.96], [2.01, 5.81, 17.23], [2.01, 5.81, 20.02], [4.03, 4.65, 21.29], [2.01, 5.81, 24.42], [4.02, 4.65, 25.67], [4.05, 4.59, 28.47], [2.09, 5.8, 29.93], [7.44, 0.37, 42.97], [-0.61, 1.92, 40.83], [6.09, 1.15, 38.66], [7.43, 0.38, 36.46], [-0.6, 1.92, 34.3], [6.12, 1.14, 32.17], [0.73, 2.7, 42.97], [0.73, 4.24, 40.83], [-0.62, 3.47, 38.66], [0.72, 2.7, 36.47], [0.74, 4.24, 34.29], [-0.6, 3.46, 32.11], [2.07, 5.02, 42.97], [2.07, 6.57, 40.83], [0.73, 5.8, 38.66], [2.06, 5.03, 36.47], [2.08, 6.56, 34.3], [0.74, 5.79, 32.11], [2.07, 0.37, 42.97], [2.07, 1.92, 40.83], [0.73, 1.15, 38.66], [2.06, 0.37, 36.45], [2.08, 1.91, 34.29], [0.74, 1.14, 32.11], [3.41, 2.7, 42.97], [3.41, 4.24, 40.83], [2.07, 3.47, 38.66], [3.41, 2.7, 36.47], [3.43, 4.24, 34.29], [2.08, 3.46, 32.16], [4.75, 5.02, 42.97], [-3.3, 6.57, 40.83], [3.41, 5.8, 38.66], [4.75, 5.02, 36.45], [-3.28, 6.56, 34.26], [3.43, 5.79, 32.11], [4.75, 0.37, 42.97], [4.75, 1.92, 40.83], [3.41, 1.15, 38.66], [4.75, 0.38, 36.47], [4.76, 1.92, 34.3], [3.43, 1.13, 32.12], [6.1, 2.7, 42.97], [-1.96, 4.24, 40.83], [4.75, 3.47, 38.66], [6.09, 2.7, 36.47], [-1.94, 4.24, 34.26], [4.77, 3.46, 32.12], [-0.61, 5.02, 42.97], [-0.61, 6.57, 40.83], [-1.96, 5.8, 38.66], [-0.63, 5.03, 36.46], [-0.6, 6.56, 34.26], [-1.94, 5.79, 32.07]], "largest_force_eV_per_A": 0.013}, "notes_on_the_results": {"warnings": ["The Fermi level has reached r²SCAN's own conduction band, whose carriers hold it back, so the barriers are less sure. The edges are read just behind the relaxed atoms."]}, "run_times": ["structure search with the learned potential PET-MAD and D3 (102 atoms): 106 s on 16 vCPUs (AMD EPYC).", "r²SCAN+rVV10 potentials and edges of a bulk crystal in our DFT code (8 atoms): 8 s on 16 vCPUs (Intel Xeon).", "HSE06 band edges of a bulk crystal in our DFT code (8 atoms): 14 s on 16 vCPUs (Intel Xeon).", "r²SCAN+rVV10 relaxation of a slab in our DFT code, 3 runs (48 to 102 atoms): 20 to 168 s each on 16 vCPUs (AMD EPYC).", "r²SCAN+rVV10 single point of a slab in our DFT code (102 atoms): 233 s on 60 vCPUs (AMD EPYC).", "r²SCAN+rVV10 single point of a slab in our DFT code, 2 runs (48 to 54 atoms): 87 to 139 s each on 16 vCPUs (AMD EPYC)."]}